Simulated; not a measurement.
{"reaction": "MoHCp(CO)3 + SiH4 → MoH(SiH3)(CO)3 + CpH", "what": "Silylation in the gas: the SiH3 of SiH4 takes the place of Cp on Mo, and that leaves with its H.", "abbreviations": {"CpH": "cyclopentadiene, C5H6", "Cp": "cyclopentadienyl, C5H5"}, "about": "One reaction of two uncharged molecules in the gas. The first is a precursor for atomic layer or chemical vapour deposition, a fragment of one or the product of its earlier exchanges, and the other a co-reactant, etchant, by-product or radical that it may meet. Such reactions run where doses overlap, and are only analogues of those on a surface. The reaction was listed by rule, so the same pair may react faster in another way, and its molecules may never have been made. Each is taken as a monomer, though some, such as BH3 and many of Al's, dimerise. Formulas show which atoms are joined, and no multiple bonds.", "method": {"program": "PySCF 2.15.1, in Gaussian basis sets with density fitting. Elements beyond Kr have scalar-relativistic core potentials, and lighter ones no relativity.", "search": "The learned potential OrbMol-v2 searched each molecule's shapes, conformers and spins. It sought the path from random guesses with the bonds half made, and by drawing the free molecules together, and followed each saddle down on both sides. Isomers of one complex are taken to interconvert freely.", "structures": "The lowest few forms of each molecule and the lowest path's saddles were relaxed in ωB97X-D3(BJ), in def2-TZVP with def2-SVP on C and H. So were that path's intermediates, and the reactants' complex and the deepest one where the potential binds them by over 34 kJ/mol, in one whole spin. That functional also gave the harmonic vibrations (by finite differences), the dipoles, the Mayer bond orders and the Hirshfeld charges, whose free atoms are spherical, spin-restricted Hartree–Fock ones.", "energies": "Single points on those structures in def2-TZVPD, with no counterpoise correction. ωB97M-V is the main method, and each molecule has the spin that is lowest in it. Open shells are unrestricted, and so is a singlet saddle, pair's complex or molecule with a partly filled d shell, where ωB97X-D3(BJ) finds that lower. Those states were tested for stability only in that functional, from which the others start. The d⁰ molecules of Cr, Ru and Os were tested too, unless a doubt says otherwise, but are taken as open shells only where all four functionals prefer that by 8 kJ/mol or more, since exact exchange favours it. Other singlet molecules are restricted and untested. r²SCAN has no exact exchange, and usually puts barriers too low. Spin–orbit coupling is left out, but for the levels of free O, OH and halogen atoms, which are from separate first-order PBE0 runs in our DFT code.", "thermal_terms": "Ideal gases at 1 bar, of rigid rotors with unscaled harmonic vibrations, each in one conformer. The entropy of modes under about 100 cm⁻¹ is damped by Grimme's formula. All the methods share these terms.", "rates": "Transition-state theory from the free reactants over each saddle, with Eckart's tunnelling. That is in series with their meeting, as hard spheres 5 Å across, and with the products' parting, by detailed balance with such a meeting (or for a single product, with its falling apart at kT/h). They're forward rates, in the limit of high pressure, with any complex in a steady state. An error of 10 kJ/mol changes one eightfold at 300 °C. The shared entropies' error can be tenfold too, and isn't in the spread."}, "known_errors": ["Against measurements on small molecules, ωB97M-V missed three of our five marks. Its reaction enthalpies are off by 7 kJ/mol on average (8%) in 27 cases with no transition metal, which passed, and by 20 (24%) in 14 with one, which missed. Its 16 rates of abstraction are off threefold on average, which passed. Its 12 other rates are off twentyfold, and their changes between like cases by 106%, which missed. The worst are its only two of transition metals: Ti(NMe2)4 with NH3 is ten million times too slow, for no known reason, and Fe(CO)4 with H2, which changes spin, 20,000 times too fast. Its 20 activation energies are off by 7 kJ/mol (42%), which missed. In that order CCSD(T), which lacks that Ti case, is off by 6%, 16%, elevenfold, eightfold and 21%. Four more cases have no calculated rate. Nearly all the rates are of silanes and germanes, and none is of Mo, W, Ru, Rh or Ir, nor of an exchange between centres, a silylation, an addition to an oxo or a transfer of O.", "In 47 random cases with a rate, most of them small, a separate search from other random starts gave one over ten times higher in 1 (2%), by 300,000 times, and over ten times lower in 2.", "DFT refines only the potential's lowest saddle for a stage, unless that fails. "], "molecules": {"MoHCp(CO)3": {"spin": "singlet", "reacting_bonds": ["Mo–C 2.31 Å, order 0.43; summed over that group's 5 donor atoms, 1.96"], "charges_e": ["Mo +0.30"], "dipole_D": 3.69, "symmetry_number": 1}, "SiH4": {"spin": "singlet", "reacting_bonds": ["H–Si 1.48 Å, order 0.96"], "dipole_D": 0.0, "symmetry_number": 12}, "MoH(SiH3)(CO)3": {"spin": "singlet", "reacting_bonds": ["Mo–Si 2.28 Å, order 0.95"], "charges_e": ["Mo +0.21"], "dipole_D": 2.01, "symmetry_number": 1}, "CpH": {"spin": "singlet", "reacting_bonds": ["H–C 1.11 Å, order 0.92"], "dipole_D": 0.49, "symmetry_number": 2}}, "reaction_enthalpy_at_298_K_kJ_mol": {"ωB97M-V": 251.8, "PW6B95-D3(BJ)": 240.6, "PBE0-D3(BJ)": 240.6, "r²SCAN-D4": 247.3, "range": "11.2 kJ/mol, 5% of their mean size", "signs": "agree"}, "of_which_zero_point_kJ_mol": 2.5, "reaction_entropy_at_298_K_J_mol_K": 43.5, "ωB97M-V_reaction_free_energy_at_1_bar_kJ_mol": {"100 °C": 235.5, "200 °C": 231.0, "300 °C": 226.5, "400 °C": 222.0}, "paths": [{"whole_spin": "singlet", "tries": 176, "path": "The lowest found. A lower one may exist.", "stages": [{"imaginary_mode_cm-1": "770i", "enthalpy_over_the_free_reactants_at_298_K_kJ_mol": {"ωB97M-V": 214.9, "PW6B95-D3(BJ)": 204.2, "PBE0-D3(BJ)": 196.3, "r²SCAN-D4": 199.0, "range": "18.6 kJ/mol, 9% of their mean size", "signs": "agree"}, "of_which_zero_point_kJ_mol": -0.1, "entropy_at_298_K_J_mol_K": -141.0, "parting": ["Mo–C 2.24 Å, order 0.49; summed over that group's 5 donor atoms, 1.62", "H–Si 2.01 Å, order 0.21"], "forming": ["Mo–Si 2.53 Å, order 0.72", "H–C 1.76 Å, order 0.27"], "other_bonds_between_the_two": ["Mo–H 1.75 Å, order 0.50", "H–Si 1.84 Å, order 0.32"], "charge_on_the_first_reactants_atoms_e": 0.11, "structure_Å": "Mo 0.00 0.00 0.00; C -0.47 2.11 1.00; H 0.05 3.04 0.75; C -1.94 2.07 1.22; H -2.65 2.75 0.76; C -2.22 0.98 1.97; H -3.22 0.60 2.22; C -0.95 0.27 2.27; H -0.86 -0.54 2.99; C 0.10 1.15 1.92; H 1.10 1.16 2.34; C -1.94 -0.55 -0.30; O -3.01 -0.90 -0.52; C 0.51 -1.99 0.09; O 0.85 -3.08 0.11; C 2.02 0.42 0.06; O 3.14 0.60 0.03; H 0.61 -0.50 -1.55; Si -0.56 0.65 -2.38; H -0.15 1.61 -0.66; H -1.71 1.61 -2.35; H 0.52 1.33 -3.14; H -1.05 -0.47 -3.23"}], "lowest_complexes_found": [{"what": "the products' complex", "enthalpy_over_the_free_reactants_at_298_K_kJ_mol": {"ωB97M-V": 64.4, "PW6B95-D3(BJ)": 62.7, "PBE0-D3(BJ)": 53.5, "r²SCAN-D4": 64.3, "range": "10.9 kJ/mol, 18% of their mean size", "signs": "agree"}, "entropy_at_298_K_J_mol_K": -147.0, "parting": ["Mo–C 2.24 Å, order 0.53; summed over that group's 5 donor atoms, 2.17", "H–Si 5.26 Å, order 0.00"], "forming": ["Mo–Si 2.56 Å, order 0.77", "H–C 1.10 Å, order 0.96"], "other_bonds_between_the_two": ["H–Si 2.00 Å, order 0.23"], "charge_on_the_first_reactants_atoms_e": 0.08}]}], "rates": {"°C": [100, 200, 300, 400], "log10_rate_constant_cm3_per_molecule_and_s": {"ωB97M-V": [-43.9, -37.3, -33.0, -30.0], "PW6B95-D3(BJ)": [-42.4, -36.2, -32.1, -29.1], "PBE0-D3(BJ)": [-41.4, -35.3, -31.3, -28.5], "r²SCAN-D4": [-42.1, -35.6, -31.6, -28.7], "range": [2.5, 2.0, 1.7, 1.5]}, "ωB97M-V_log10_chance_per_collision": [-34.5, -28.0, -23.7, -20.7], "ωB97M-V_limited_at_300_°C_by": "a saddle", "ωB97M-V_tunnelling_factor_at_the_highest_saddle": [1.0, 1.0, 1.0, 1.0]}, "doubts": ["Some of these results are doubtful; see the notes after them."], "notes_on_the_results": {"doubts": ["In ωB97X-D3(BJ) MoH(SiH3)(CO)3 has a singlet form at least 35 kJ/mol lower, in which a new H–Si bond has formed, so it may not last.", "DFT didn't confirm the potential's lowest saddle for a stage of the singlet path, so the one given is from its next, which was up to 39 kJ/mol higher.", "In the product an atom bridges the metal and a Si (Si–H 1.74 Å, order 0.47; Si–H 1.61 Å, order 0.64), which its formula doesn't show."]}, "run_times": ["search over shapes, conformers and spins, with the learned potential OrbMol-v2, 4 runs (5 to 18 atoms): 13 to 160 s each on 4 vCPUs (AMD EPYC, Intel Xeon).", "ωB97X-D3(BJ) relaxations and vibrations, and single points in four functionals, in PySCF (18 atoms): 3,299 s on 8 vCPUs (AMD EPYC).", "ωB97X-D3(BJ) relaxations and vibrations, and single points in four functionals, in PySCF, 2 runs (5 to 11 atoms): 24 to 154 s each on 4 vCPUs (AMD EPYC).", "ωB97X-D3(BJ) relaxations and vibrations, and single points in four functionals, in PySCF, 2 runs (12 atoms): 580 to 982 s each on 16 vCPUs (AMD EPYC, Intel Xeon).", "search for a reaction's path, with the learned potential OrbMol-v2, 2 runs (23 atoms): 843 to 1,225 s each on 16 vCPUs (Intel Xeon).", "ωB97X-D3(BJ) saddle search and vibrations, and single points in four functionals, in PySCF (23 atoms): 8,289 s on 16 vCPUs (AMD EPYC).", "ωB97X-D3(BJ) relaxation of a complex, its vibrations, and single points in four functionals, in PySCF (23 atoms): 2,672 s on 16 vCPUs (AMD EPYC).", "search for forms with the ligands in other places, with the learned potential OrbMol-v2 (12 atoms): 31 s on 4 vCPUs (AMD EPYC)."]}